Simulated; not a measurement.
{"reaction": "In(CH3)3 + Al(CH3)2Cl → In(CH3)2Cl + Al(CH3)3", "what": "Exchange of ligands in the gas: CH3 on In changes places with Cl on the Al of Al(CH3)2Cl.", "about": "One reaction of two uncharged molecules in the gas. The first is a precursor for atomic layer or chemical vapour deposition, a fragment of one or the product of its earlier exchanges, and the other a co-reactant, etchant, by-product or radical that it may meet. Such reactions run where doses overlap, and are only analogues of those on a surface. The reaction was listed by rule, so the same pair may react faster in another way, and its molecules may never have been made. Each is taken as a monomer, though some, such as BH3 and many of Al's, dimerise. Formulas show which atoms are joined, and no multiple bonds.", "method": {"program": "PySCF 2.15.1, in Gaussian basis sets with density fitting. Elements beyond Kr have scalar-relativistic core potentials, and lighter ones no relativity.", "search": "The learned potential OrbMol-v2 searched each molecule's shapes, conformers and spins. It sought the path from random guesses with the bonds half made, and by drawing the free molecules together, and followed each saddle down on both sides. Isomers of one complex are taken to interconvert freely.", "structures": "The lowest few forms of each molecule and the lowest path's saddles were relaxed in ωB97X-D3(BJ), in def2-TZVP with def2-SVP on C and H. So were that path's intermediates, and the reactants' complex and the deepest one where the potential binds them by over 34 kJ/mol, in one whole spin. That functional also gave the harmonic vibrations (by finite differences), the dipoles, the Mayer bond orders and the Hirshfeld charges, whose free atoms are spherical, spin-restricted Hartree–Fock ones.", "energies": "Single points on those structures in def2-TZVPD, with no counterpoise correction. ωB97M-V is the main method, and each molecule has the spin that is lowest in it. Open shells are unrestricted, and so is a singlet saddle, pair's complex or molecule with a partly filled d shell, where ωB97X-D3(BJ) finds that lower. Those states were tested for stability only in that functional, from which the others start. The d⁰ molecules of Cr, Ru and Os were tested too, unless a doubt says otherwise, but are taken as open shells only where all four functionals prefer that by 8 kJ/mol or more, since exact exchange favours it. Other singlet molecules are restricted and untested. r²SCAN has no exact exchange, and usually puts barriers too low. Spin–orbit coupling is left out, but for the levels of free O, OH and halogen atoms, which are from separate first-order PBE0 runs in our DFT code.", "CCSD(T)": "On restricted Hartree–Fock orbitals with a frozen core, in def2-TZVPP, plus MP2's change on going to def2-QZVPP. It isn't extrapolated to a complete basis. Transition metals' outer s and p shells, and the d shells of Ga to Br and In to I, are correlated in these valence bases with no counterpoise correction, which overbinds their saddles and complexes (by up to 26 kJ/mol, or 39%, in a few tests in MP2).", "thermal_terms": "Ideal gases at 1 bar, of rigid rotors with unscaled harmonic vibrations, each in one conformer. The entropy of modes under about 100 cm⁻¹ is damped by Grimme's formula. All the methods share these terms.", "rates": "Transition-state theory from the free reactants over each saddle, with Eckart's tunnelling. That is in series with their meeting, as hard spheres 5 Å across, and with the products' parting, by detailed balance with such a meeting (or for a single product, with its falling apart at kT/h). They're forward rates, in the limit of high pressure, with any complex in a steady state. An error of 10 kJ/mol changes one eightfold at 300 °C. The shared entropies' error can be tenfold too, and isn't in the spread."}, "known_errors": ["Against measurements on small molecules, ωB97M-V missed three of our five marks. Its reaction enthalpies are off by 7 kJ/mol on average (8%) in 27 cases with no transition metal, which passed, and by 20 (24%) in 14 with one, which missed. Its 16 rates of abstraction are off threefold on average, which passed. Its 12 other rates are off twentyfold, and their changes between like cases by 106%, which missed. The worst are its only two of transition metals: Ti(NMe2)4 with NH3 is ten million times too slow, for no known reason, and Fe(CO)4 with H2, which changes spin, 20,000 times too fast. Its 20 activation energies are off by 7 kJ/mol (42%), which missed. In that order CCSD(T), which lacks that Ti case, is off by 6%, 16%, elevenfold, eightfold and 21%. Four more cases have no calculated rate. Nearly all the rates are of silanes and germanes, and none is of Mo, W, Ru, Rh or Ir, nor of an exchange between centres, a silylation, an addition to an oxo or a transfer of O.", "In 47 random cases with a rate, most of them small, a separate search from other random starts gave one over ten times higher in 1 (2%), by 300,000 times, and over ten times lower in 2.", "DFT refines only the potential's lowest saddle for a stage, unless that fails. "], "molecules": {"In(CH3)3": {"spin": "singlet", "reacting_bonds": ["In–C 2.15 Å, order 1.03"], "charges_e": ["In +0.60"], "dipole_D": 0.01, "symmetry_number": 6}, "Al(CH3)2Cl": {"spin": "singlet", "reacting_bonds": ["Al–Cl 2.11 Å, order 1.14"], "charges_e": ["Al +0.58"], "dipole_D": 2.18, "symmetry_number": 2}, "In(CH3)2Cl": {"spin": "singlet", "reacting_bonds": ["In–Cl 2.36 Å, order 0.92"], "charges_e": ["In +0.62"], "dipole_D": 3.84, "symmetry_number": 2}, "Al(CH3)3": {"spin": "singlet", "reacting_bonds": ["Al–C 1.96 Å, order 1.05"], "dipole_D": 0.01, "symmetry_number": 6}}, "reaction_enthalpy_at_298_K_kJ_mol": {"ωB97M-V": 11.0, "PW6B95-D3(BJ)": 8.2, "PBE0-D3(BJ)": 8.4, "r²SCAN-D4": 7.1, "CCSD(T)": 13.8, "range": "6.7 kJ/mol, 69% of their mean size", "signs": "agree"}, "of_which_zero_point_kJ_mol": 0.4, "reaction_entropy_at_298_K_J_mol_K": -12.5, "ωB97M-V_reaction_free_energy_at_1_bar_kJ_mol": {"100 °C": 15.6, "200 °C": 16.9, "300 °C": 18.1, "400 °C": 19.4}, "paths": [{"whole_spin": "singlet", "tries": 64, "path": "The lowest found. A lower one may exist.", "stages": [{"no_barrier": "On the potential the free reactants can fall together into an intermediate with both the old and the new bonds with no barrier. ωB97X-D3(BJ) single points at 24 places on that approach, from +3 to -119 kJ/mol over those molecules in their lowest spins, show none over 4 kJ/mol, though one between two of them wouldn't show, and that functional and basis tend to bind more than ωB97M-V does."}, {"no_barrier": "On the potential the free products can fall together into an intermediate with both the old and the new bonds with no barrier. ωB97X-D3(BJ) single points at 22 places on that approach, from +3 to -125 kJ/mol over those molecules in their lowest spins, show none over 4 kJ/mol, though one between two of them wouldn't show, and that functional and basis tend to bind more than ωB97M-V does."}], "lowest_complexes_found": [{"what": "an intermediate with both the old and the new bonds", "enthalpy_over_the_free_reactants_at_298_K_kJ_mol": {"ωB97M-V": -81.7, "PW6B95-D3(BJ)": -83.6, "PBE0-D3(BJ)": -85.3, "r²SCAN-D4": -89.5, "range": "7.8 kJ/mol, 9% of their mean size", "signs": "agree"}, "entropy_at_298_K_J_mol_K": -194.6, "parting": ["In–C 2.40 Å, order 0.43", "Al–Cl 2.29 Å, order 0.66"], "forming": ["In–Cl 2.55 Å, order 0.42", "Al–C 2.11 Å, order 0.68"], "charge_on_the_first_reactants_atoms_e": 0.16}, {"what": "the reactants' complex", "enthalpy_over_the_free_reactants_at_298_K_kJ_mol": {"ωB97M-V": -62.4, "PW6B95-D3(BJ)": -64.2, "PBE0-D3(BJ)": -67.8, "r²SCAN-D4": -72.4, "range": "10.0 kJ/mol, 15% of their mean size", "signs": "agree"}, "entropy_at_298_K_J_mol_K": -204.7, "parting": ["In–C 2.41 Å, order 0.42", "Al–Cl 2.15 Å, order 1.09"], "forming": ["In–Cl 3.89 Å, order 0.00", "Al–C 2.08 Å, order 0.71"], "other_bonds_between_the_two": ["In–Al 2.72 Å, order 0.18", "In–C 2.41 Å, order 0.42"], "charge_on_the_first_reactants_atoms_e": 0.16}]}], "rates": {"no_saddle": "The methods enter only by the reaction's free energy, so their agreement says nothing of the rate's error.", "°C": [100, 200, 300, 400], "log10_rate_constant_cm3_per_molecule_and_s": {"ωB97M-V": [-11.7, -11.3, -11.1, -10.9], "PW6B95-D3(BJ)": [-11.3, -11.0, -10.8, -10.7], "PBE0-D3(BJ)": [-11.3, -11.1, -10.9, -10.7], "r²SCAN-D4": [-11.2, -10.9, -10.7, -10.6], "CCSD(T)": [-12.1, -11.6, -11.3, -11.1], "range": [0.9, 0.7, 0.6, 0.5]}, "ωB97M-V_log10_chance_per_collision": [-2.2, -1.8, -1.6, -1.5], "ωB97M-V_limited_at_300_°C_by": "the products' parting, so this is only a ceiling, and the need to line up can make the real rate far lower"}, "run_times": ["search over shapes, conformers and spins, with the learned potential OrbMol-v2, 4 runs (10 to 13 atoms): 17 to 28 s each on 4 vCPUs (AMD EPYC).", "ωB97X-D3(BJ) relaxations and vibrations, and single points in four functionals, in PySCF, 4 runs (10 to 13 atoms): 141 to 356 s each on 4 vCPUs (AMD EPYC).", "search for a reaction's path, with the learned potential OrbMol-v2 (23 atoms): 763 s on 16 vCPUs (AMD EPYC).", "ωB97X-D3(BJ) single points along a path, in PySCF, 2 runs (23 atoms): 351 to 438 s each on 8 vCPUs (AMD EPYC, Intel Xeon).", "ωB97X-D3(BJ) relaxation of a complex, its vibrations, and single points in four functionals, in PySCF, 2 runs (23 atoms): 1,794 to 1,798 s each on 8 vCPUs (AMD EPYC).", "CCSD(T) in a triple-zeta basis, and MP2 in that and a quadruple-zeta one, in PySCF, 4 runs (10 to 13 atoms): 167 to 517 s each on 8 vCPUs (AMD EPYC)."]}